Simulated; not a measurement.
{"formula": "Ti5Ga11", "space_group": "P4mm", "property": "orbital make-up of the electronic states", "method": {"name": "r²SCAN, with Löwdin's projections of the states", "program": "our DFT code", "known_error": "In our tests on 61 crystals, our DFT code and VASP agreed within 0.05 eV on a centre and 1 point on a share nine times in ten, but another choice of orbitals often changes a share by 10 to 60% of itself, and typically moves a centre by 0.1 eV, or by 0.3 for an early metal's d and 0.7 for a metal's p."}, "notes": ["Our DFT code projects the states on free atoms' orbitals, made orthogonal by Löwdin's method, and our own script averages over energy, so counts and shares are approximate.", "A shell's centre is the mean energy of the middle 80% of its filled states, over all its element's atoms, and its marks are the means around their 10% and 90% points. Its count includes its share of the bonds, so a formally empty shell has one too.", "Energies are from the Fermi level, and states are counted down to −17 eV. A shell may have gaps between its marks, so its centre is a mean and needn't be a level. Weight in a distant band can pull a mark far out, and the centre too.", "Densities of states are of both spins, and are converged to about 5%, except beside narrow peaks and in dips. Those at the Fermi level are averaged over about 0.1 eV, so beside a steep edge they take in its tail.", "The rest of the states lies in shells that aren't named, such as most elements' outer s, or in no orbital, as between the atoms. Most metals' empty p shells aren't projected on, so their neighbours' counts and shares take in part of that weight."], "structure": {"cell": {"a": 3.862, "c": 16.513}, "sites": [["Ti", "1a", 0, 0, 0], ["Ti", "1a", 0, 0, 0.2392], ["Ti", "1a", 0, 0, 0.4812], ["Ti", "1b", 0.5, 0.5, 0.4938], ["Ti", "1b", 0.5, 0.5, 0.7338], ["Ga", "1a", 0, 0, 0.7347], ["Ga", "1b", 0.5, 0.5, 0.2425], ["Ga", "1b", 0.5, 0.5, 0.9913], ["Ga", "2c", 0.5, 0, 0.1176], ["Ga", "2c", 0.5, 0, 0.3674], ["Ga", "2c", 0.5, 0, 0.6093], ["Ga", "2c", 0.5, 0, 0.8647]], "relaxed_in": "r²SCAN", "starting_structure": "a guess, made by putting other elements into another crystal's structure, and relaxing or resizing it with learned potentials"}, "values": {"filled_shells": {"Ti 3d": {"electrons_per_atom": 3.1, "centre_eV": -1.81, "lower_mark_eV": -5.2, "upper_mark_eV": -0.4}, "Ga 4s": {"electrons_per_atom": 1.0, "centre_eV": -6.86, "lower_mark_eV": -10.6, "upper_mark_eV": -2.6}, "Ga 4p": {"electrons_per_atom": 2.2, "centre_eV": -4.15, "lower_mark_eV": -9.1, "upper_mark_eV": -1.2}}, "states_at_the_fermi_level_per_eV_per_atom": 0.31, "mean_states_per_eV_per_atom_in_ranges_from_the_fermi_level": {"−1.5 to 0 eV": 0.47, "−0.3 to 0 eV": 0.35, "0 to 0.3 eV": 0.34, "0 to 1.5 eV": 0.63}, "shares_at_the_fermi_level_percent": {"Ti 3d": 72, "Ga 4p": 20, "Ga 4s": 5, "the rest": 4}, "states_at_the_fermi_level_per_eV_per_atom_of_its_element": {"Ti 3d": 0.72, "Ga 4s": 0.021, "Ga 4p": 0.091}}, "ground_state": {"method": "r²SCAN", "program": "our DFT code", "energy_above_hull_meV_per_atom": 38, "magnetic_order": "none"}, "notes_on_the_results": {"notes": ["Within 1.5 eV of the Fermi level the density of states, per eV and atom and averaged over about 0.1 eV, is highest (1.14) at +1.35 eV. Within 1.5 eV of the Fermi level it is lowest (0.31) at +0.05 eV."]}, "run_times": {"this_property": ["Our DFT code, r²SCAN single point with density of states (16 atoms, 243 k-points, 1,156-point k-mesh for the density of states): 61 s on 16 vCPUs (Intel Xeon)."]}}